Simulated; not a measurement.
{"property": "nucleation of a metal on a surface: a small cluster, flat against heaped", "metal": "Rh", "atoms": 5, "substrate": "monolayer h-BN", "series": ["Rh clusters on monolayer h-BN, by the number of atoms", "Clusters of 5 atoms on monolayer h-BN, by the metal", "Clusters of 5 Rh atoms, by the substrate"], "slab": "It's one free-standing layer. Its cell has 50 atoms.", "method": "Plane-wave PAW DFT, with a dipole correction, a 2×2 k-mesh and 0.03 eV of Gaussian smearing, from which the energies are extrapolated to none. r²SCAN+rVV10 (cutoff 510 eV) chose the structures. PBEsol (510 eV) and rev-vdW-DF2 (510 eV) relaxed those again wherever they give a value, with no wider search. Each of these has its own lattice constant. In the DFT code each final energy had a search for lower electronic states with collinear spins, which doesn't try every magnetic order. There is no spin–orbit, zero-point or thermal term, and no vibrations were calculated. The free atom is in each method's lowest state, which needn't be the real atom's.", "search": "The learned potentials PET-MAD-S v1.6.0 and PET-OMat-S v1.0.0 (with D3) and a third one relaxed 470 random, grown and altered starts, and any that split or came within 4.3 Å of its periodic image was dropped. r²SCAN+rVV10 at 450 eV on a 1×1 k-mesh shifted off Γ began to relax 23 of their low structures, and went on with 6, of which 3 had the full settings. A potential also chose some of the relaxations' steps, but every structure here ends on DFT's own forces (at most 0.06 eV/Å, or 0.08 in the other relaxed methods).", "definitions": "A cluster is heaped if an atom sits on top of others, or stands over 1.2 Å above one and clearly further from the slab, so an upright one counts. Any other is called flat, and can be tilted, puckered or even three-dimensional. Either may be a saddle. One under which a bond of the slab has parted counts apart, as reacted. Reactions, alloying and defects weren't searched for. But for their difference, the energies are of the lower of flat and heaped, and a positive binding is a gain.", "known_errors": "This method missed our own marks against measurements. In r²SCAN+rVV10, dimers' binding on metals had a median error of 47% (0.09 eV; always guessing the measured median gives 34%), too strong in 6 of 14, with the right sign in 10 of 11 changes over 0.1 eV. Lone atoms' binding, nearly all on metals, had a median error of 26% (0.53 eV; always guessing the measured median gives 15%), too strong in 21 of 26, with the right sign in 48 of 62 changes over 0.1 eV. Whether the flat cluster of six is the lower gave the observed wetting in 50 of 59 pairs, and wrongly said 'wets' in 9 and 'does not wet' in 0, while guessing that metals alone are wetted gets 50. No nitride, silica or passivated face was among these. A search of twice the effort from another seed, on 25 random pairs of this sort, ended over 0.1 eV lower for 8 of 129 structures and as much higher for 1 (by at most 1.2 eV, or 11% of that one's binding against free atoms). It found 6 forms that the first hadn't, and missed 3. With a denser mesh (and a metal one layer thicker) or a wider sheet, the binding per atom of 12 clusters of four against free atoms moved by at most 0.09 eV (2%). Heaped less flat moved by at most 0.11 eV (10% of its mean size), but for one case whose new search missed the lowest heap, by 2.0 eV.", "energies_eV": {"heaped less flat, for the whole cluster (positive if flat is lower)": {"r²SCAN+rVV10": -1.79, "PBEsol": -2.13, "rev-vdW-DF2": -2.19}, "binding per atom, against lone adatoms": {"r²SCAN+rVV10": 2.06, "PBEsol": 2.17, "rev-vdW-DF2": 2.09}, "binding of the last atom, against a lone adatom": {"r²SCAN+rVV10": 3.06, "PBEsol": 3.02, "rev-vdW-DF2": 2.99}, "energy per atom over the bulk metal": {"r²SCAN+rVV10": 2.73, "PBEsol": 2.81, "rev-vdW-DF2": 2.66}, "binding per atom, against free atoms": {"r²SCAN+rVV10": 3.06, "PBEsol": 3.86, "rev-vdW-DF2": 3.45}, "binding against two clusters, of 3 and 2 atoms": {"r²SCAN+rVV10": 4.37, "PBEsol": 4.72, "rev-vdW-DF2": 4.44}}, "agreement_on_the_sign": {"heaped less flat, for the whole cluster (positive if flat is lower)": "all 3 methods agree", "binding per atom, against lone adatoms": "all 3 methods agree"}, "structures_in_r²SCAN+rVV10": {"surface_cell_ang": [[12.5, 0.0], [6.25, 10.82]], "flat": {"shape": "planar", "raised_atoms": 0, "distances_between_neighbours_ang": [2.56, 2.56, 2.56, 2.56, 2.59, 2.59, 2.62], "each_atom's_nearest_in_the_slab_ang": ["N 2.30, B 2.61", "N 2.15, B 2.30", "N 2.28, B 2.44", "N 2.15, B 2.31", "N 2.30, B 2.62"], "heights_over_the_clean_slab's_highest_atom_but_H_ang": [2.41, 2.13, 2.31, 2.12, 2.42], "largest_move_of_a_slab_atom_but_H_ang": 0.21, "bader_charge_e": 0.21, "atoms'_Hirshfeld_moments_muB": [1.6, 1.0, 1.4, 1.0, 1.6], "moment_of_the_cell_muB": 7.0, "highest_filled_and_lowest_empty_level_on_the_mesh_from_the_vacuum_eV": [-4.19, -3.45], "binding_within_the_cluster_lifted_off_and_frozen_eV": 11.12, "binding_of_that_frozen_cluster_to_the_slab_eV": 2.37, "distance_to_its_periodic_image_ang": 7.3, "atoms_from_its_middle_ang": ["Rh 1.80 0.47 0.13", "Rh 0.54 2.68 -0.15", "Rh -0.76 0.44 0.03", "Rh -2.07 -1.79 -0.16", "Rh 0.48 -1.80 0.14"], "nearest_slab_atoms_ang": ["N -2.22 -1.62 -2.30", "N 0.30 2.73 -2.28", "N -0.96 0.56 -2.23", "N 1.57 0.55 -2.15", "B 1.57 2.02 -2.10", "N 0.31 -1.63 -2.16", "B -0.96 -2.36 -2.11", "B 0.30 -0.17 -2.07", "B -2.22 -0.17 -2.18", "B 2.82 -0.18 -2.18", "B -0.97 2.01 -2.18", "B 1.56 -2.35 -2.18", "B -3.47 -2.35 -2.30", "B 0.30 4.18 -2.29", "N 2.82 2.73 -2.30", "N -0.95 -3.80 -2.30", "N -3.45 -3.79 -2.34", "N 1.56 4.89 -2.34", "N 4.06 0.55 -2.26", "N 1.55 -3.79 -2.26", "N 2.81 -1.62 -2.22"]}, "heaped": {"shape": "three-dimensional", "raised_atoms": 2, "distances_between_neighbours_ang": [2.31, 2.4, 2.4, 2.42, 2.57, 2.57, 2.6, 2.6], "each_atom's_nearest_in_the_slab_ang": ["B 4.20", "N 2.23, B 2.37", "B 4.18", "N 2.23, B 2.35", "N 2.30, B 2.55"], "heights_over_the_clean_slab's_highest_atom_but_H_ang": [4.41, 2.28, 4.4, 2.27, 2.39], "largest_move_of_a_slab_atom_but_H_ang": 0.22, "bader_charge_e": 0.19, "atoms'_Hirshfeld_moments_muB": [1.2, 0.6, 1.2, 0.6, 1.3], "moment_of_the_cell_muB": 5.0, "highest_filled_and_lowest_empty_level_on_the_mesh_from_the_vacuum_eV": [-4.12, -3.44], "binding_within_the_cluster_lifted_off_and_frozen_eV": 13.05, "binding_of_that_frozen_cluster_to_the_slab_eV": 2.22, "distance_to_its_periodic_image_ang": 9.9, "atoms_from_its_middle_ang": ["Rh 0.41 -1.09 1.26", "Rh 1.38 -0.60 -0.87", "Rh -0.76 0.90 1.25", "Rh 0.16 1.49 -0.88", "Rh -1.19 -0.69 -0.76"], "nearest_slab_atoms_ang": ["N 0.41 1.68 -3.09", "N 1.67 -0.49 -3.08", "N -0.87 -0.51 -3.03", "B -0.87 0.96 -2.93", "B 0.40 -1.23 -2.93", "B -2.12 -1.23 -3.07", "B 1.67 0.96 -3.07", "B 0.41 3.13 -3.12", "B 2.92 -1.22 -3.12", "N -2.11 1.68 -3.11", "N 0.40 -2.68 -3.11", "N -2.10 -2.67 -3.14", "N -3.36 -0.49 -3.13", "N -0.85 3.84 -3.12"]}}, "lone_adatom": {"binding_against_the_free_atom_eV": {"r²SCAN+rVV10": 1.0, "PBEsol": 1.7, "rev-vdW-DF2": 1.36}, "in_r²SCAN+rVV10": {"each_atom's_nearest_in_the_slab_ang": ["N 2.12, B 2.28, B 2.29"], "heights_over_the_clean_slab's_highest_atom_but_H_ang": [2.01], "largest_move_of_a_slab_atom_but_H_ang": 0.11, "bader_charge_e": 0.12, "atoms'_Hirshfeld_moments_muB": [0.9], "moment_of_the_cell_muB": 1.0, "highest_filled_and_lowest_empty_level_on_the_mesh_from_the_vacuum_eV": [-4.09, -2.95]}}, "free_atom's_unpaired_electrons": {"r²SCAN+rVV10": 3.0, "PBEsol": 3.0, "rev-vdW-DF2": 3.0, "HSE06+D3(BJ)": 3.0}, "bulk_metal_cohesive_energy_eV": {"r²SCAN+rVV10": 5.79, "PBEsol": 6.67, "rev-vdW-DF2": 6.11}, "clean_slab_in_r²SCAN+rVV10": {"band_edges_from_the_vacuum_on_a_3x3_mesh_through_Gamma_eV": [-6.04, -0.84]}, "other_runs": "Those of the lone adatom, the clean slab and the other references are in this pair's record of two atoms, and each smaller cluster's in its own.", "run_times": ["relaxations with a learned potential, and not DFT, 5 runs (55 atoms): 1 to 20 s each on one shared H100.", "search for a cluster's structures on the learned potential PET-MAD-S v1.6.0 (55 atoms): 499 s on 8 vCPUs (AMD EPYC).", "search for a cluster's structures on the learned potential PET-OMat-S v1.0.0 (55 atoms): 338 s on 8 vCPUs (AMD EPYC).", "r²SCAN+rVV10 points of a first look at a cluster, in the DFT code, 14 runs (55 atoms): 53 to 479 s each on 8 vCPUs (AMD EPYC, Intel Xeon).", "r²SCAN+rVV10 points of a first look at a cluster (first steps chosen on PET-MAD-S v1.6.0, corrected to them), in the DFT code, 5 runs (55 atoms): 64 to 305 s each on 8 vCPUs (AMD EPYC, Intel Xeon).", "r²SCAN+rVV10 points of a first look at a cluster (first steps chosen on PET-OMat-S v1.0.0, corrected to them), in the DFT code, 4 runs (55 atoms): 62 to 452 s each on 8 vCPUs (AMD EPYC, Intel Xeon).", "r²SCAN+rVV10 points that relax a cluster (first steps chosen on PET-OMat-S v1.0.0, corrected to them), in the DFT code (55 atoms): 34 s on 8 vCPUs (AMD EPYC).", "r²SCAN+rVV10 points that relax a cluster, in the DFT code, 4 runs (55 atoms): 77 to 136 s each on 8 vCPUs (AMD EPYC, AMD EPYC 9755).", "r²SCAN+rVV10 points that relax a cluster (first steps chosen on PET-MAD-S v1.6.0, corrected to them), in the DFT code (55 atoms): 57 s on 8 vCPUs (AMD EPYC).", "r²SCAN+rVV10 points that relax a cluster, with the search for lower states, in the DFT code, 3 runs (55 atoms): 282 to 669 s each on 16 vCPUs (AMD EPYC, Intel Xeon 6975P-C).", "PBEsol points that relax a cluster, with the search for lower states, in the DFT code, 2 runs (55 atoms): 287 to 374 s each on 16 vCPUs (AMD EPYC 9755, Intel Xeon).", "rev-vdW-DF2 points that relax a cluster, with the search for lower states, in the DFT code, 2 runs (55 atoms): 233 to 260 s each on 16 vCPUs (AMD EPYC).", "r²SCAN+rVV10 single points of a cluster lifted off its slab, with the search for lower states, in the DFT code, 2 runs (5 atoms): 435 to 513 s each on 8 vCPUs (AMD EPYC 9755)."]}